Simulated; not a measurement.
{"material": "amorphous Al₅₇Si₄₃ oxynitride with 39% N", "family": "silicate, aluminate and oxynitride glasses", "design": {"Al": 57, "Mg": 0, "Sr": 0, "La": 0, "Y": 0, "Sc": 0, "Ta": 0, "Ti": 0, "nitrogen": 39}, "nominal_atomic_percent": {"Al": 23.41, "Si": 17.66, "O": 35.95, "N": 22.98}, "method": "One small cell of this glass, which a learned potential quenched from the melt. r²SCAN in the DFT code relaxed the atoms without spin, in a cell whose volume the potential had set, and HSE06 was run on the result. A gap lies between a cell's highest filled and lowest empty levels at Γ, so tail and defect states count. The formation energy is from the elements' crystals and O₂ and N₂ molecules, with no correction. The quench is many orders of magnitude faster than any real melt's, and the glass has no hydrogen or pores, so a deposited film may be denser or lighter. This composition may crystallise, unmix or lose nitrogen when it is really melted.", "check_against_measurements": "None of these values has been checked against measurements.", "atoms_in_the_cell": {"Al": 18, "N": 18, "O": 28, "Si": 14}, "shows_crystalline_order": false, "formation_energy_ev_per_atom": -2.227, "r2scan_gap_ev": 2.644, "hse06_gap_ev": 3.579, "relaxation": {"converged": true, "steps": 5, "energy_change_ev": -0.107, "largest_force_left_ev_per_angstrom": 0.028}, "structure_from_the_learned_potential": {"cubic_cell_side_angstrom": 9.723, "positions_angstrom": {"Al": [[3.845, 1.959, 3.355], [8.026, 2.317, 2.269], [8.705, 6.069, 8.61], [0.375, 1.946, 0.06], [1.582, 5.791, 0.764], [5.604, 1.387, 0.785], [6.387, 3.936, 9.568], [2.01, 9.02, 0.043], [7.132, 9.05, 6.212], [0.639, 0.539, 2.711], [2.786, 6.682, 5.53], [7.178, 9.568, 2.897], [4.851, 9.126, 5.162], [5.063, 6.937, 7.895], [8.72, 4.676, 1.55], [1.724, 6.944, 8.033], [7.122, 7.897, 0.645], [4.66, 0.087, 7.991]], "N": [[0.966, 8.41, 3.09], [5.385, 8.548, 6.904], [5.463, 7.256, 9.711], [4.787, 3.744, 3.211], [7.857, 7.7, 2.367], [6.571, 8.617, 4.478], [2.039, 2.73, 9.077], [4.78, 1.186, 4.744], [8.441, 5.365, 6.884], [6.872, 2.582, 0.893], [6.54, 3.649, 5.324], [8.88, 1.064, 8.58], [2.744, 4.534, 1.466], [8.44, 7.85, 9.126], [0.229, 5.912, 1.922], [7.094, 1.164, 6.381], [8.799, 6.703, 4.424], [5.948, 9.414, 1.468]], "O": [[9.474, 3.062, 1.285], [7.719, 5.172, 0.12], [3.948, 1.967, 1.371], [0.724, 5.675, 8.832], [1.534, 2.593, 6.266], [7.668, 4.127, 2.908], [1.173, 0.562, 0.904], [2.972, 5.722, 4.119], [8.646, 0.596, 2.176], [3.629, 8.108, 2.16], [0.358, 4.393, 4.892], [3.35, 6.737, 7.245], [3.286, 8.26, 4.773], [3.375, 1.022, 7.308], [2.466, 3.177, 3.832], [1.125, 8.775, 8.208], [3.77, 9.36, 9.529], [4.636, 3.777, 9.315], [6.122, 5.992, 3.936], [5.854, 5.467, 7.395], [5.924, 1.062, 8.716], [0.279, 1.847, 3.925], [2.284, 7.278, 0.08], [8.746, 8.708, 6.682], [7.094, 3.303, 7.958], [1.138, 6.54, 6.236], [2.572, 0.592, 3.234], [7.067, 1.586, 3.647]], "Si": [[6.236, 4.362, 3.77], [9.165, 9.074, 8.203], [2.607, 8.683, 3.29], [4.667, 8.399, 0.921], [3.351, 3.29, 0.459], [7.357, 1.637, 7.977], [1.071, 2.974, 4.717], [6.975, 4.512, 6.743], [7.24, 7.158, 3.895], [6.293, 1.916, 5.086], [3.291, 4.518, 3.102], [2.37, 2.195, 7.548], [9.502, 5.744, 5.625], [9.508, 7.19, 2.881]]}}, "structure_relaxed_by_dft": {"cubic_cell_side_angstrom": 9.723, "positions_angstrom": {"Al": [[3.852, 1.959, 3.364], [8.01, 2.319, 2.289], [8.693, 6.076, 8.615], [0.35, 1.924, 0.078], [1.571, 5.779, 0.757], [5.619, 1.386, 0.805], [6.364, 3.936, 9.572], [2.017, 9.003, 0.057], [7.151, 9.045, 6.208], [0.629, 0.529, 2.726], [2.775, 6.682, 5.514], [7.185, 9.56, 2.904], [4.853, 9.127, 5.158], [5.066, 6.938, 7.896], [8.696, 4.668, 1.551], [1.718, 6.933, 8.021], [7.125, 7.91, 0.638], [4.69, 0.112, 7.99]], "N": [[0.959, 8.403, 3.061], [5.39, 8.547, 6.906], [5.459, 7.26, 9.706], [4.791, 3.762, 3.216], [7.855, 7.699, 2.364], [6.579, 8.622, 4.481], [2.016, 2.718, 9.093], [4.786, 1.185, 4.739], [8.419, 5.392, 6.876], [6.842, 2.623, 0.942], [6.53, 3.643, 5.33], [8.887, 1.054, 8.587], [2.757, 4.536, 1.454], [8.441, 7.86, 9.117], [0.219, 5.902, 1.901], [7.076, 1.15, 6.395], [8.811, 6.684, 4.404], [5.948, 9.416, 1.484]], "O": [[9.462, 3.054, 1.302], [7.71, 5.163, 0.112], [3.952, 1.983, 1.374], [0.722, 5.665, 8.819], [1.55, 2.583, 6.27], [7.666, 4.14, 2.926], [1.181, 0.556, 0.913], [2.944, 5.74, 4.088], [8.647, 0.601, 2.171], [3.617, 8.129, 2.141], [0.353, 4.378, 4.897], [3.342, 6.722, 7.232], [3.295, 8.257, 4.754], [3.463, 1.129, 7.304], [2.471, 3.181, 3.832], [1.137, 8.77, 8.207], [3.774, 9.369, 9.519], [4.613, 3.754, 9.272], [6.12, 5.996, 3.984], [5.848, 5.465, 7.385], [5.967, 1.041, 8.749], [0.283, 1.83, 3.956], [2.285, 7.26, 0.067], [8.764, 8.707, 6.664], [7.098, 3.301, 7.966], [1.128, 6.537, 6.226], [2.564, 0.596, 3.223], [7.075, 1.585, 3.663]], "Si": [[6.24, 4.372, 3.784], [9.174, 9.069, 8.184], [2.594, 8.69, 3.281], [4.673, 8.409, 0.914], [3.354, 3.284, 0.454], [7.37, 1.64, 7.973], [1.085, 2.967, 4.719], [6.971, 4.501, 6.74], [7.247, 7.157, 3.899], [6.303, 1.913, 5.1], [3.295, 4.521, 3.094], [2.361, 2.198, 7.567], [9.491, 5.736, 5.62], [9.495, 7.179, 2.856]]}}, "run_times": ["a learned potential's quench at 7 K/ps in LAMMPS, 4 melts to a run, 4 runs (397 to 402 atoms): 3,713 to 5,318 s each on 4 vCPUs (AMD EPYC).", "a learned potential's quench of 6 small cells in LAMMPS (78 atoms): 305 s on 4 vCPUs (AMD EPYC).", "r²SCAN relaxation, 6 runs (78 to 80 atoms): 10 to 17 s each on 16 vCPUs (AMD EPYC, Intel Xeon).", "r²SCAN single point, 6 runs (78 to 80 atoms): 4 to 7 s each on 16 vCPUs (AMD EPYC, Intel Xeon).", "HSE06 single point, 6 runs (78 to 80 atoms): 10 to 17 s each on 16 vCPUs (AMD EPYC, Intel Xeon)."]}